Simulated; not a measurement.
{"formula": "Ta2RuTe4", "space_group": "P-1", "property": "Bader charges", "method": {"name": "r²SCAN+rVV10, with Bader's analysis of the density", "program": "our DFT code", "known_error": "In our tests on over 100 crystals, our DFT code's and VASP's mean charges of an element differed by 0.01 e in the median, and by about 0.3 e at most, in perchlorates, where our DFT code's match a calculation with all the electrons."}, "notes": ["Sites are numbered by element in the order of the structure's list, and are given only where an element's atoms differ by 0.05 e or more.", "A Bader charge is not an oxidation state: in a salt it's usually smaller, and in an alloy it also counts how the atoms share the space.", "Our own script averages the atoms' charges, and gives any maximum of the density on a bond between two like atoms of a non-metal or metalloid to those atoms.", "Electrons between the atoms, as in an electride, count as an atom's unless the density has a maximum there.", "The values leave out spin–orbit coupling."], "structure": {"cell": {"a": 7.165, "b": 7.159, "c": 7.203, "alpha": 93.76, "beta": 93.81, "gamma": 92.27}, "sites": [["Ru", "2i", 0.0455, 0.4085, 0.251], ["Ta", "2i", 0.0812, 0.77, 0.4555], ["Ta", "2i", 0.2721, 0.4668, 0.5917], ["Te", "2i", 0.1189, 0.2849, 0.8875], ["Te", "2i", 0.2485, 0.1212, 0.3899], ["Te", "2i", 0.2836, 0.7989, 0.8015], ["Te", "2i", 0.3681, 0.6165, 0.2592]], "relaxed_in": "r²SCAN+rVV10", "starting_structure": "a guess, made by putting other elements into another crystal's structure, and relaxing or resizing it with learned potentials"}, "values": {"mean_charges_e": {"Ru": -0.34, "Ta": 1.19, "Te": -0.51}, "charges_of_unlike_sites_e": {"Te1": -0.43, "Te2": -0.6, "Te3": -0.46, "Te4": -0.54}, "mean_basin_volumes_Å3": {"Ru": 17.1, "Ta": 15.0, "Te": 34.2}}, "ground_state": {"method": "r²SCAN+rVV10", "program": "our DFT code", "energy_above_hull_meV_per_atom": 11, "magnetic_order": "none"}, "run_times": {"this_property": ["Our DFT code, r²SCAN+rVV10 single point with Bader charges (14 atoms, 250 k-points): 42 s on 16 vCPUs (AMD EPYC)."]}}